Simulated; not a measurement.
{"formula": "BaIn2As2", "space_group": "P2_1/m", "property": "effective masses", "method": {"name": "r²SCAN+rVV10 without spin–orbit coupling or phonons, as the bare bands' conductivity masses, averaged over each edge's carriers at 300 K", "program": "The DFT code and BoltzTraP2 26.3.1", "known_error": "In our tests against HSE06 with spin–orbit coupling, r²SCAN's mean masses were 8% off for the electrons of 12 semiconductors and 13% off for the holes of nine, which were mostly too light."}, "notes": ["A carrier's mass is the harmonic mean over directions.", "The distance to the next band is the least at one k-point, among the states within 0.1 eV of the edge.", "Coordinates of k are in the reciprocal axes of the conventional cell."], "caution": "The crystal's structure or ground state is in some doubt; see the notes after the results.", "values": {"electron_mass_mₑ": 0.2, "electron_masses_by_direction_mₑ": {"along b": 0.11, "at 4° from a": 0.17, "at 4° from the normal to the ab plane": 2.8}, "electron_density_of_states_mass_mₑ": 0.32, "effective_density_of_conduction_states_at_300_K_per_cm3": 4.6e+18, "conduction_bottom_at": "zone-boundary point k = (0.5, 0, −0.5)", "distance_to_the_next_conduction_band_eV": 0.33, "hole_mass_mₑ": 0.63, "hole_masses_by_direction_mₑ": {"at 15° from [10−1]": 0.42, "along b": 0.64, "along [101]": 1.2}, "hole_density_of_states_mass_mₑ": 0.82, "effective_density_of_valence_states_at_300_K_per_cm3": 1.9e+19, "valence_top_at": "zone-boundary point k = (0.5, 0, −0.5)", "distance_to_the_next_valence_band_eV": 0.09}, "structure": {"cell": {"a": 10.168, "b": 4.316, "c": 13.358, "beta": 95.18}, "sites": [["Ba", "2e", 0.0525, 0.25, 0.3419], ["Ba", "2e", 0.6525, 0.25, 0.9075], ["In", "2e", 0.0484, 0.25, 0.9027], ["In", "2e", 0.2628, 0.25, 0.7818], ["In", "2e", 0.4596, 0.25, 0.3364], ["In", "2e", 0.6868, 0.25, 0.467], ["As", "2e", 0.1156, 0.25, 0.104], ["As", "2e", 0.1707, 0.25, 0.5857], ["As", "2e", 0.5854, 0.25, 0.1609], ["As", "2e", 0.7018, 0.25, 0.6679]], "relaxed_in": "r²SCAN+rVV10", "starting_structure": "a guess, made by putting other elements into another crystal's structure, and relaxing or resizing it with learned potentials"}, "ground_state": {"method": "r²SCAN+rVV10", "program": "dft", "energy_above_hull_meV_per_atom": 0, "magnetic_order": "none"}, "notes_on_the_results": {"notes": ["The remaining notes are on the crystal's structure and ground state.", "In r²SCAN+rVV10, a gap as narrow as this crystal's is often half the real one, or less."]}, "run_times": {"this_property": ["r²SCAN+rVV10 single point with band energies, 7 runs (20 atoms, 48 k-points): from 11 s (bands at 32 k-points) to 94 s (bands at 320 k-points) on 16 vCPUs, summing to 4.8 min.", "BoltzTraP2, band interpolation and Boltzmann transport (20 atoms, 5 bands, 611 irreducible k-points): 21 s on 4 vCPUs (AMD EPYC).", "Together these used 77 vCPU-minutes."]}}